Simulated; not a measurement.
{"formula": "Ca5Pt", "space_group": "Pnma", "property": "Bader charges", "method": {"name": "r²SCAN, with Bader's analysis of the density", "program": "our DFT code", "known_error": "In our tests on over 100 crystals, our DFT code's and VASP's mean charges of an element differed by 0.01 e in the median, and by about 0.3 e at most, in perchlorates, where our DFT code's match a calculation with all the electrons."}, "notes": ["A Bader charge is not an oxidation state: in a salt it's usually smaller, and in an alloy it also counts how the atoms share the space.", "Our own script averages the atoms' charges, and gives any maximum of the density on a bond between two like atoms of a non-metal or metalloid to those atoms.", "Electrons between the atoms, as in an electride, count as an atom's unless the density has a maximum there.", "The values leave out spin–orbit coupling."], "caution": "Some of these results are doubtful; see the notes after them.", "structure": {"cell": {"a": 7.652, "b": 16.072, "c": 6.823}, "sites": [["Ca", "4c", 0.0943, 0.25, 0.157], ["Ca", "8d", 0.0353, 0.6445, 0.3229], ["Ca", "8d", 0.1906, 0.5629, 0.8517], ["Pt", "4c", 0.2616, 0.25, 0.5384]], "relaxed_in": "r²SCAN", "starting_structure": "a guess, made by putting other elements into another crystal's structure, and relaxing or resizing it with learned potentials"}, "values": {"mean_charges_e": {"Ca": null, "Pt": -3.59}, "mean_basin_volumes_Å3": {"Ca": 26.7, "Pt": 65.4}, "electrons_outside_the_atoms_per_formula_unit": null}, "ground_state": {"method": "r²SCAN", "program": "our DFT code", "energy_above_hull_meV_per_atom": 0, "magnetic_order": "none"}, "notes_on_the_results": {"notes": ["The density has maxima away from the nuclei, whose 0.55 electrons per formula unit belong to no atom.", "Some are so faint that a small change of the density could remove them. Ca has +0.83 e with them and about +0.72 without, so its charge is not settled.", "The basins leave out 5% of the cell, where the density is under 0.001 electrons per bohr³ or belongs to no atom."]}, "run_times": {"this_property": ["Our DFT code, r²SCAN single point with Bader charges (24 atoms, 120 k-points): 48 s on 16 vCPUs (AMD EPYC)."]}}